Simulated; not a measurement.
{"material": "C2/m NiPS₃(001) on C2/c Nb₂O₅(100)", "family": "junctions of semiconductors and insulators", "design": {"substrate": "Nb2O5", "film": "NiPS3", "fit": 1}, "method": "One abrupt interface between two stoichiometric slabs in vacuum, at 0 K, with the film strained to the substrate. Indices are on the axes of each space group's standard setting. Each crystal was relaxed beforehand in r²SCAN+rVV10 in VASP. The learned potential PET-MAD ranked its faces and endings, and with D3 chose the arrangement, and but for magnetic metals and some other magnets set the film's thinning and inner displacements and each slab's far face, which DFT holds as they are. r²SCAN+rVV10 in our DFT code (PAW, 480 eV, dipole correction) relaxed up to 6 Å on each side of the interface, and the same atoms of each slab alone, for up to three pairs of endings. The values are those of the pair with the highest work of separation less the cost of its two cuts, which is the potential's less what the bare slabs gain in DFT. Band edges are those of the unstrained bulk crystals in HSE06, plus any spin–orbit shift from r²SCAN in VASP, lined up by the atoms' potentials in each slab's middle, and followed to the interface along any field there.", "check_against_measurements": {"summary": "The valence offsets were compared with published measurements on 103 pairs, whatever face was measured, and the conduction offsets on 40, many of them derived from measured gaps. They were 0.91 and 0.93 eV off (root mean square). Half of the valence offsets were within 0.38 eV, but 19 missed by over 1 eV, and the worst by 3.9 eV. Sorted afterwards, those with a face that is said to be made neutral by a partly filled plane, or with a warning of a field, did no better than predicting no change, and those with a gap of over 6 eV were about 1.2 eV off. The work and the dipole are unchecked. About a fifth of the library was added after this comparison: most of its magnets, ordered alloys and semimetals, every crystal of over 24 atoms, and those with Pr, Nd or a noble gas.", "properties": {"valence offset": {"bar": "missed, with a mean error in a change of 0.92 eV, against a bar of 0.35 and 1.76 for predicting no change", "least_change_taken_as_resolved": "0.95 eV"}, "conduction offset": {"bar": "missed, with a mean error in a change of 0.70 eV, against a bar of 0.35 and 1.42 for predicting no change", "least_change_taken_as_resolved": "0.95 eV"}}}, "known_limit": "Our DFT code often warns that a k-mesh, which is shifted off Γ, lacks the crystal's symmetry. For 107 bulk crystals with that warning, the HSE06 gaps were within 0.1 eV of VASP's. Its effect on the slabs is untested.", "warnings": ["HSE06 can miss a magnet's gap by over 1 eV. It makes those of iron(III)'s and chromium(III)'s oxides too wide, and those of manganese(II)'s compounds too narrow.", "Nothing tests how far the two crystals would react in time, or whether this interface could be grown. Other faces, endings or oxygen contents can give very different values."], "substrate": {"formula": "Nb2O5", "space_group": "C2/c", "lattice_lengths_A": [12.77, 4.868, 5.545], "face": "(100)", "cells_in_the_ending": 1, "outer_planes_before_relaxing": "O₂, Nb₂ at 0.8 Å, O₂ at 1.2 Å, O₂ at 2.5 Å", "on_the_relaxed_bare_face": "each element's outermost atom lies at a depth of 0.0 Å for O and 0.8 Å for Nb", "hse06_gap_eV": 4.11, "r2scan_rvv10_gap_without_spin_orbit_coupling_eV": 3.09, "spin_orbit_coupling_included": true, "bare_ionisation_energy_eV": 8.77, "bare_electron_affinity_eV": 4.66}, "film": {"formula": "NiPS3", "space_group": "C2/m", "lattice_lengths_A": [5.801, 10.041, 6.612], "face": "(001)", "cells_in_the_ending": 1, "outer_planes_before_relaxing": "S₆, P₂ at 0.5 Å, Ni₄ at 1.5 Å, P₂ at 2.6 Å", "on_the_relaxed_bare_face": "each element's outermost atom lies at a depth of 0.0 Å for S, 0.5 Å for P and 1.6 Å for Ni", "space_group_note": "The group is that without the spins. The cell was relaxed in a magnetic order of lower symmetry.", "note": "The lattice lengths are the unstrained crystal's, and the bare levels the strained film's.", "hse06_gap_eV": 2.99, "r2scan_rvv10_gap_without_spin_orbit_coupling_eV": 1.57, "spin_orbit_coupling_included": false, "bare_ionisation_energy_eV": 6.61, "bare_electron_affinity_eV": 3.61}, "fit": "1 cell of NiPS₃(001) on 2 of Nb₂O₅(100), with [100] along [001], in 54.0 Å² and 164 atoms; the film is strained by −3.0% and −4.4% in the plane and +4.1% along its normal", "values": {"valence_offset_eV": 1.94, "conduction_offset_eV": 0.82, "work_of_separation_J_per_m2": 0.38, "shortest_distance_across_A": 3.04, "interface_dipole_eV": -0.23, "alignment": "staggered (type II), with the lower conduction edge in Nb₂O₅ and the higher valence edge in NiPS₃"}, "standard_errors": {}, "definitions": {"valence_offset_eV": "The film's valence edge less the substrate's.", "conduction_offset_eV": "The film's conduction edge less the substrate's.", "work_of_separation_J_per_m2": "The energy to part the interface into two relaxed slabs, with the film still strained.", "shortest_distance_across_A": "The shortest distance between an atom of the substrate and one of the film.", "interface_dipole_eV": "How far joining raises the film's levels against the substrate's, from where a common vacuum level puts them."}, "search": ["the learned potential PET-MAD, with D3's dispersion, relaxed 32 placings, and has a work of separation of 0.36 J/m² for this one", "Nb₂O₅ ends, before relaxing and in one cell of its face, in O₂, Nb₂ at 0.8 Å, O₂ at 1.2 Å, O₂ at 2.5 Å", "NiPS₃ ends, before relaxing and in one cell of its face, in S₆, P₂ at 0.5 Å, Ni₄ at 1.5 Å, P₂ at 2.6 Å", "the potential has no spin, and was given Mg in place of Ni", "in the search, magnetic NiPS₃ kept its bulk's structure throughout"], "other_endings": [], "bonding": "shortest distance across 3.04 Å (S–O, the film's atom first); contacts within 1.17 times their covalent radii and 0.7 Å of both atoms' shortest: none", "magnetism": ["bulk NiPS₃ is antiferromagnetic, with 1.4 µB on Ni, which came lowest from 10 collinear starts in VASP's r²SCAN before it was relaxed, though another nearly ties with it; longer and non-collinear orders weren't tried, and the real crystal's may differ", "in our DFT code's spheres, which differ from VASP's, its magnetic atoms nearest the interface have 1.3 µB on Ni, against 1.4 µB on Ni at the bare face; inside the slab they have 1.4 µB on Ni", "NiPS₃'s cells are counted as magnetic ones, and its slab's moments needn't cancel", "with spins started as in the bulk, the joined cell has 0.0 µB, and its parts 0.0"], "moments_of_the_structures_atoms_bohr_magnetons": [0.0, 0.0, -0.0, -0.0, 0.0, 0.0, 0.0, 0.0, 0.0, 0.0, -0.0, -0.0, 0.0, 0.0, 0.0, 0.0, -0.0, -0.0, 0.0, 0.0, 0.0, 0.0, 0.0, 0.0, -0.0, -0.0, 0.0, 0.0, -0.0, -0.0, 0.0, 0.0, -0.0, -0.0, 0.0, 0.0, 0.0, 0.0, 0.0, 0.0, 0.0, 0.0, 0.0, 0.0, -0.0, -0.0, 0.0, 0.0, 0.0, 0.0, 0.0, 0.0, -0.0, -0.0, 0.0, 0.0, 0.0, 0.0, -0.0, -0.0, 0.0, 0.0, 0.0, 0.0, 0.0, 0.0, -0.0, -0.0, 0.0, 0.0, 0.0, 0.0, -0.0, -0.0, 0.0, 0.0, 0.0, 0.0, -0.0, -0.0, -0.0, -0.0, 0.0, 0.0, 0.0, -0.0, 0.07, -0.07, -0.07, 0.07, 0.0, -0.0, 1.36, -1.36, -1.36, 1.36, -0.0, 0.0, -0.07, 0.07, 0.07, -0.07, 0.0, -0.0, 0.0, -0.0, 0.07, -0.07, -0.07, 0.07, 0.0, -0.0, 1.36, -1.36, -1.36, 1.36, 0.0, -0.0, -0.07, 0.07, 0.07, -0.07, -0.0, 0.0, -0.0, -0.0, 0.07, -0.07, -0.07, 0.07, 0.0, -0.0, 1.36, -1.36, -1.36, 1.36, 0.0, -0.0, -0.07, 0.07, 0.07, -0.07, -0.0, -0.0, 0.0, 0.0, 0.08, -0.07, -0.07, 0.08, -0.0, -0.0, 1.34, -1.34, -1.34, 1.34, -0.0, -0.0, -0.08, 0.07, 0.07, -0.08, -0.0, -0.0], "structure": {"cell_A": [[0.0, 5.545, 0.0], [-9.736, 0.0, 0.0], [0.0, 0.0, 57.6]], "symbols": "O O Nb Nb O O O O O O Nb Nb O O O O Nb Nb O O O O O O Nb Nb O O O O Nb Nb O O O O O O Nb Nb O O O O Nb Nb O O O O O O Nb Nb O O O O Nb Nb O O O O O O Nb Nb O O O O Nb Nb O O O O O O Nb Nb O O S S S S S S P P Ni Ni Ni Ni P P S S S S S S S S S S S S P P Ni Ni Ni Ni P P S S S S S S S S S S S S P P Ni Ni Ni Ni P P S S S S S S S S S S S S P P Ni Ni Ni Ni P P S S S S S S", "substrate_atoms": 84, "positions_from_the_learned_potential_A": [[-4.73, 5.12, 7.21], [-0.14, 2.35, 7.21], [-3.79, 3.54, 8.01], [-1.09, 0.77, 8.01], [-2.54, 2.12, 7.99], [-2.33, 4.9, 7.99], [-0.51, 0.87, 9.8], [-4.36, 3.64, 9.8], [-2.15, 2.78, 11.14], [-2.72, 0.01, 11.14], [-1.18, 1.32, 11.54], [-3.68, 4.09, 11.54], [-0.35, 4.97, 12.34], [-4.52, 2.2, 12.34], [-2.08, 1.14, 13.44], [-2.79, 3.91, 13.44], [-1.26, 4.81, 14.25], [-3.61, 2.03, 14.25], [-0.28, 3.34, 14.63], [-4.59, 0.57, 14.63], [-2.92, 2.5, 15.97], [-1.95, 5.27, 15.97], [-4.59, 4.43, 17.31], [-0.28, 1.66, 17.31], [-3.61, 2.97, 17.7], [-1.26, 0.19, 17.7], [-2.79, 1.09, 18.51], [-2.08, 3.86, 18.51], [-4.52, 2.8, 19.61], [-0.35, 0.02, 19.61], [-3.68, 0.91, 20.41], [-1.19, 3.68, 20.41], [-2.72, 4.99, 20.81], [-2.15, 2.22, 20.81], [-0.52, 4.14, 22.15], [-4.35, 1.37, 22.15], [-2.3, 0.16, 23.94], [-2.58, 2.93, 23.96], [-1.09, 4.25, 23.94], [-3.78, 1.48, 23.94], [-0.18, 2.62, 24.71], [-4.7, 5.4, 24.71], [-9.59, 5.12, 7.21], [-5.01, 2.35, 7.21], [-8.66, 3.54, 8.01], [-5.95, 0.77, 8.01], [-7.41, 2.12, 7.99], [-7.2, 4.9, 7.99], [-5.38, 0.87, 9.8], [-9.22, 3.64, 9.8], [-7.02, 2.78, 11.14], [-7.58, 0.01, 11.14], [-6.05, 1.32, 11.54], [-8.55, 4.09, 11.54], [-5.22, 4.97, 12.34], [-9.38, 2.2, 12.34], [-6.95, 1.14, 13.44], [-7.65, 3.91, 13.44], [-6.13, 4.81, 14.25], [-8.48, 2.03, 14.25], [-5.14, 3.34, 14.63], [-9.46, 0.57, 14.63], [-7.79, 2.5, 15.97], [-6.82, 5.27, 15.97], [-9.46, 4.43, 17.31], [-5.14, 1.66, 17.31], [-8.48, 2.97, 17.7], [-6.13, 0.19, 17.7], [-7.65, 1.09, 18.51], [-6.95, 3.86, 18.51], [-9.39, 2.8, 19.61], [-5.22, 0.03, 19.61], [-8.55, 0.9, 20.4], [-6.06, 3.68, 20.4], [-7.59, 4.99, 20.81], [-7.02, 2.22, 20.81], [-5.38, 4.14, 22.14], [-9.23, 1.35, 22.14], [-7.18, 0.12, 23.94], [-7.43, 2.89, 23.92], [-5.95, 4.25, 23.92], [-8.65, 1.47, 23.92], [-5.06, 2.61, 24.73], [-9.56, 5.38, 24.74], [-4.88, 0.43, 50.39], [-0.01, 3.2, 50.39], [-3.22, 3.27, 50.38], [-6.55, 3.27, 50.38], [-8.09, 0.5, 50.38], [-1.68, 0.5, 50.38], [-4.88, 2.33, 49.92], [-0.01, 5.1, 49.92], [-1.63, 2.32, 48.8], [-8.13, 2.32, 48.8], [-6.5, 5.09, 48.8], [-3.26, 5.09, 48.8], [-4.88, 2.31, 47.67], [-0.01, 5.08, 47.67], [-6.55, 1.37, 47.21], [-3.22, 1.37, 47.21], [-1.68, 4.14, 47.21], [-8.09, 4.14, 47.21], [-4.88, 4.21, 47.21], [-0.01, 1.44, 47.21], [-4.88, 2.26, 43.8], [-0.01, 5.03, 43.8], [-3.22, 5.1, 43.79], [-6.55, 5.1, 43.79], [-8.09, 2.33, 43.79], [-1.68, 2.33, 43.79], [-4.88, 4.15, 43.33], [-0.01, 1.38, 43.33], [-1.63, 4.15, 42.21], [-8.13, 4.15, 42.21], [-6.5, 1.38, 42.21], [-3.26, 1.38, 42.21], [-4.88, 4.14, 41.09], [-0.01, 1.37, 41.09], [-6.55, 3.2, 40.62], [-3.22, 3.2, 40.62], [-1.68, 0.42, 40.62], [-8.09, 0.42, 40.62], [-4.88, 0.49, 40.62], [-0.01, 3.26, 40.62], [-4.88, 4.09, 37.21], [-0.01, 1.32, 37.21], [-3.22, 1.38, 37.2], [-6.55, 1.38, 37.2], [-8.09, 4.16, 37.2], [-1.68, 4.16, 37.2], [-4.88, 0.44, 36.74], [-0.01, 3.21, 36.74], [-1.63, 0.43, 35.62], [-8.13, 0.43, 35.62], [-6.5, 3.2, 35.62], [-3.26, 3.2, 35.62], [-4.88, 0.42, 34.5], [-0.01, 3.2, 34.5], [-6.55, 5.02, 34.04], [-3.22, 5.02, 34.04], [-1.68, 2.25, 34.04], [-8.09, 2.25, 34.04], [-4.88, 2.32, 34.03], [-0.01, 5.09, 34.03], [-4.88, 0.37, 30.62], [-0.01, 3.14, 30.62], [-3.22, 3.21, 30.62], [-6.55, 3.21, 30.62], [-8.09, 0.44, 30.62], [-1.68, 0.44, 30.62], [-4.88, 2.27, 30.15], [-0.01, 5.04, 30.15], [-1.63, 2.26, 29.03], [-8.13, 2.26, 29.03], [-6.5, 5.03, 29.03], [-3.26, 5.03, 29.03], [-4.88, 2.25, 27.91], [-0.01, 5.03, 27.91], [-6.55, 1.31, 27.45], [-3.22, 1.31, 27.45], [-1.68, 4.08, 27.45], [-8.09, 4.08, 27.45], [-4.88, 4.15, 27.44], [-0.01, 1.38, 27.44]], "relaxed_positions_A": [[-4.73, 5.12, 7.21], [-0.14, 2.35, 7.21], [-3.79, 3.54, 8.01], [-1.09, 0.77, 8.01], [-2.54, 2.12, 7.99], [-2.33, 4.9, 7.99], [-0.51, 0.87, 9.8], [-4.36, 3.64, 9.8], [-2.15, 2.78, 11.14], [-2.72, 0.01, 11.14], [-1.18, 1.32, 11.54], [-3.68, 4.09, 11.54], [-0.35, 4.97, 12.34], [-4.52, 2.2, 12.34], [-2.08, 1.14, 13.44], [-2.79, 3.91, 13.44], [-1.26, 4.81, 14.25], [-3.61, 2.03, 14.25], [-0.28, 3.34, 14.63], [-4.59, 0.57, 14.63], [-2.92, 2.5, 15.97], [-1.95, 5.27, 15.97], [-4.59, 4.43, 17.31], [-0.28, 1.66, 17.31], [-3.61, 2.97, 17.7], [-1.26, 0.19, 17.7], [-2.79, 1.09, 18.51], [-2.08, 3.86, 18.51], [-4.52, 2.8, 19.6], [-0.35, 0.03, 19.6], [-3.69, 0.92, 20.43], [-1.18, 3.7, 20.43], [-2.71, 5.0, 20.81], [-2.16, 2.23, 20.81], [-0.52, 4.14, 22.16], [-4.35, 1.37, 22.16], [-2.29, 0.17, 23.93], [-2.58, 2.94, 23.94], [-1.1, 4.26, 23.96], [-3.78, 1.49, 23.96], [-0.18, 2.62, 24.69], [-4.69, 5.4, 24.69], [-9.59, 5.12, 7.21], [-5.01, 2.35, 7.21], [-8.66, 3.54, 8.01], [-5.95, 0.77, 8.01], [-7.41, 2.12, 7.99], [-7.2, 4.9, 7.99], [-5.38, 0.87, 9.8], [-9.22, 3.64, 9.8], [-7.02, 2.78, 11.14], [-7.58, 0.01, 11.14], [-6.05, 1.32, 11.54], [-8.55, 4.09, 11.54], [-5.22, 4.97, 12.34], [-9.38, 2.2, 12.34], [-6.95, 1.14, 13.44], [-7.65, 3.91, 13.44], [-6.13, 4.81, 14.25], [-8.48, 2.03, 14.25], [-5.14, 3.34, 14.63], [-9.46, 0.57, 14.63], [-7.79, 2.5, 15.97], [-6.82, 5.27, 15.97], [-9.46, 4.43, 17.31], [-5.14, 1.66, 17.31], [-8.48, 2.97, 17.7], [-6.13, 0.19, 17.7], [-7.65, 1.09, 18.51], [-6.95, 3.86, 18.51], [-9.38, 2.8, 19.61], [-5.22, 0.03, 19.61], [-8.56, 0.92, 20.42], [-6.05, 3.69, 20.42], [-7.58, 5.0, 20.81], [-7.02, 2.23, 20.81], [-5.37, 4.13, 22.14], [-9.23, 1.35, 22.14], [-7.19, 0.11, 23.92], [-7.43, 2.88, 23.91], [-5.96, 4.24, 23.94], [-8.65, 1.47, 23.94], [-5.06, 2.62, 24.75], [-9.56, 5.39, 24.75], [-4.88, 0.43, 50.27], [-0.01, 3.21, 50.27], [-3.22, 3.27, 50.27], [-6.55, 3.27, 50.27], [-8.09, 0.5, 50.27], [-1.68, 0.5, 50.27], [-4.88, 2.33, 49.8], [-0.01, 5.1, 49.8], [-1.63, 2.32, 48.68], [-8.13, 2.32, 48.68], [-6.5, 5.09, 48.68], [-3.26, 5.09, 48.68], [-4.88, 2.32, 47.56], [-0.01, 5.09, 47.56], [-6.55, 1.37, 47.1], [-3.22, 1.37, 47.1], [-1.68, 4.14, 47.1], [-8.09, 4.14, 47.1], [-4.88, 4.21, 47.09], [-0.01, 1.44, 47.09], [-4.88, 2.26, 43.68], [-0.01, 5.04, 43.68], [-3.22, 5.1, 43.68], [-6.55, 5.1, 43.68], [-8.09, 2.33, 43.68], [-1.68, 2.33, 43.68], [-4.88, 4.16, 43.22], [-0.01, 1.39, 43.22], [-1.63, 4.15, 42.09], [-8.13, 4.15, 42.09], [-6.5, 1.38, 42.09], [-3.26, 1.38, 42.09], [-4.88, 4.14, 40.97], [-0.01, 1.37, 40.97], [-6.55, 3.2, 40.51], [-3.22, 3.2, 40.51], [-1.68, 0.43, 40.51], [-8.09, 0.43, 40.51], [-4.88, 0.49, 40.5], [-0.01, 3.27, 40.5], [-4.88, 4.09, 37.1], [-0.01, 1.32, 37.1], [-3.22, 1.39, 37.09], [-6.55, 1.39, 37.09], [-8.09, 4.16, 37.09], [-1.68, 4.16, 37.09], [-4.88, 0.44, 36.63], [-0.01, 3.21, 36.63], [-1.63, 0.43, 35.5], [-8.13, 0.43, 35.5], [-6.5, 3.21, 35.5], [-3.26, 3.21, 35.5], [-4.88, 0.43, 34.38], [-0.01, 3.2, 34.38], [-6.55, 5.03, 33.92], [-3.22, 5.03, 33.92], [-1.68, 2.25, 33.92], [-8.09, 2.25, 33.92], [-4.88, 2.32, 33.91], [-0.01, 5.1, 33.91], [-4.87, 0.31, 30.6], [-0.02, 3.08, 30.6], [-3.18, 3.23, 30.57], [-6.57, 3.22, 30.61], [-8.06, 0.45, 30.61], [-1.72, 0.45, 30.57], [-4.88, 2.25, 30.1], [-0.02, 5.03, 30.1], [-1.64, 2.26, 29.01], [-8.12, 2.26, 29.05], [-6.51, 5.03, 29.05], [-3.26, 5.04, 29.01], [-4.9, 2.26, 27.93], [0.0, 5.04, 27.93], [-6.6, 1.29, 27.47], [-3.19, 1.31, 27.42], [-1.7, 4.08, 27.42], [-8.04, 4.06, 27.47], [-4.9, 4.22, 27.49], [-0.0, 1.45, 27.49]], "largest_force_eV_per_A": 0.072}, "run_times": ["structure search with the learned potential PET-MAD and D3 (164 atoms): 315 s on 16 vCPUs (Intel Xeon).", "r²SCAN+rVV10 potentials and edges of a bulk crystal in our DFT code, 2 runs (14 to 20 atoms): 8 to 22 s each on 16 vCPUs (AMD EPYC, Intel Xeon).", "HSE06 band edges of a bulk crystal in our DFT code, 2 runs (14 to 20 atoms): 19 to 23 s each on 16 vCPUs (AMD EPYC, Intel Xeon).", "r²SCAN+rVV10 relaxation of a slab in our DFT code, 3 runs (80 to 164 atoms): 99 to 1,169 s each on 16 vCPUs (AMD EPYC).", "r²SCAN+rVV10 single point of a slab in our DFT code, 3 runs (80 to 164 atoms): 21 to 216 s each on 16 vCPUs (AMD EPYC)."]}